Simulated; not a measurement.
{"formula": "K4Ru2OF10", "space_group": "I4/mmm", "property": "orbital make-up of the electronic states", "method": {"name": "r²SCAN, with Löwdin's projections of the states", "program": "our DFT code", "known_error": "In our tests on 61 crystals, our DFT code and VASP agreed within 0.05 eV on a centre and 1 point on a share nine times in ten, but another choice of orbitals often changes a share by 10 to 60% of itself, and typically moves a centre by 0.1 eV, or by 0.3 for an early metal's d and 0.7 for a metal's p."}, "notes": ["Our DFT code projects the states on free atoms' orbitals, made orthogonal by Löwdin's method, and our own script averages over energy, so counts and shares are approximate.", "A shell's centre is the mean energy of the middle 80% of its filled states, over all its element's atoms, and its marks are the means around their 10% and 90% points. Its count includes its share of the bonds, so a formally empty shell has one too.", "What a shell has below the lowest energy that is counted, as in the 2s bands of N, O and F, is left out, so its count can be short.", "Energies are from the valence-band top, and states are counted down to −12 eV, or −17 for K 3p. A shell may have gaps between its marks, so its centre is a mean and needn't be a level. Weight in a distant band can pull a mark far out, and the centre too.", "The shares of the highest filled and the lowest empty state are means over any states that are degenerate with them. Those within 0.3 eV can differ, since a flatter band nearby can outweigh that state.", "The rest of the states lies in shells that aren't named, such as most elements' outer s, or in no orbital, as between the atoms. Most metals' empty p shells aren't projected on, so their neighbours' counts and shares take in part of that weight."], "structure": {"cell": {"a": 6.034, "c": 15.235}, "sites": [["K", "4c", 0, 0.5, 0], ["K", "4d", 0, 0.5, 0.25], ["Ru", "4e", 0, 0, 0.1156], ["O", "2a", 0, 0, 0], ["F", "4e", 0, 0, 0.24], ["F", "16m", 0.2309, 0.2309, 0.1205]], "relaxed_in": "r²SCAN", "starting_structure": "a guess, made by putting other elements into another crystal's structure, and relaxing or resizing it with learned potentials"}, "values": {"filled_shells": {"K 3p": {"electrons_per_atom": 6.0, "centre_eV": -12.37, "lower_mark_eV": -12.7, "upper_mark_eV": -12.1}, "Ru 4d": {"electrons_per_atom": 5.8, "centre_eV": -3.25, "lower_mark_eV": -7.3, "upper_mark_eV": -0.1}, "O 2p": {"electrons_per_atom": 4.5, "centre_eV": -6.48, "lower_mark_eV": -8.8, "upper_mark_eV": -3.7}, "F 2p": {"electrons_per_atom": 5.6, "centre_eV": -4.19, "lower_mark_eV": -5.8, "upper_mark_eV": -3.0}}, "shares_within_0.3_eV_of_the_valence_band_top_percent": {"Ru 4d": 70, "F 2p": 28, "the rest": 2}, "shares_within_0.3_eV_of_the_conduction_band_bottom_percent": {"Ru 4d": 63, "O 2p": 21, "F 2p": 13, "the rest": 3}, "shares_of_the_highest_filled_state_percent": {"Ru 4d": 69, "F 2p": 29, "the rest": 1}, "shares_of_the_lowest_empty_state_percent": {"Ru 4d": 63, "O 2p": 21, "F 2p": 12, "the rest": 3}}, "ground_state": {"method": "r²SCAN", "program": "our DFT code", "energy_above_hull_meV_per_atom": 21, "magnetic_order": "none"}, "notes_on_the_results": {"notes": ["The highest energy at which K 3p holds most of the states is −12.12 eV, and the next band begins 3.25 eV above that.", "The remaining notes are on the crystal's structure and ground state.", "At its size, the gap in r²SCAN is typically 20 to 40% too narrow, by our tests, and can be under half the real one."]}, "run_times": {"this_property": ["Our DFT code, r²SCAN single point with density of states (17 atoms, 5×5×5 k-mesh, 10×10×10 k-mesh for the density of states): 37 s on 16 vCPUs (Intel Xeon)."]}}